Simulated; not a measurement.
{"material": "Pnma CaZrO₃(001) on F-43m InP(110)", "family": "junctions of semiconductors and insulators", "design": {"substrate": "InP", "film": "CaZrO3", "fit": 1}, "method": "One abrupt interface between two stoichiometric slabs in vacuum, at 0 K, with the film strained to the substrate. Indices are on the axes of each space group's standard setting. Each crystal was relaxed beforehand in r²SCAN+rVV10 in VASP. The learned potential PET-MAD ranked its faces and endings, and with D3 chose the arrangement, and but for magnetic metals and some other magnets set the film's thinning and inner displacements and each slab's far face, which DFT holds as they are. r²SCAN+rVV10 in our DFT code (PAW, 480 eV, dipole correction) relaxed up to 6 Å on each side of the interface, and the same atoms of each slab alone, for up to three pairs of endings. The values are those of the pair with the highest work of separation less the cost of its two cuts, which is the potential's less what the bare slabs gain in DFT. Band edges are those of the unstrained bulk crystals in HSE06, plus any spin–orbit shift from r²SCAN in VASP, lined up by the atoms' potentials in each slab's middle, and followed to the interface along any field there.", "check_against_measurements": {"summary": "The valence offsets were compared with published measurements on 103 pairs, whatever face was measured, and the conduction offsets on 40, many of them derived from measured gaps. They were 0.91 and 0.93 eV off (root mean square). Half of the valence offsets were within 0.38 eV, but 19 missed by over 1 eV, and the worst by 3.9 eV. Sorted afterwards, those with a face that is said to be made neutral by a partly filled plane, or with a warning of a field, did no better than predicting no change, and those with a gap of over 6 eV were about 1.2 eV off. The work and the dipole are unchecked. About a fifth of the library was added after this comparison: most of its magnets, ordered alloys and semimetals, every crystal of over 24 atoms, and those with Pr, Nd or a noble gas.", "properties": {"valence offset": {"bar": "missed, with a mean error in a change of 0.92 eV, against a bar of 0.35 and 1.76 for predicting no change", "least_change_taken_as_resolved": "0.95 eV"}, "conduction offset": {"bar": "missed, with a mean error in a change of 0.70 eV, against a bar of 0.35 and 1.42 for predicting no change", "least_change_taken_as_resolved": "0.95 eV"}}}, "known_limit": "Our DFT code often warns that a k-mesh, which is shifted off Γ, lacks the crystal's symmetry. For 107 bulk crystals with that warning, the HSE06 gaps were within 0.1 eV of VASP's. Its effect on the slabs is untested.", "warnings": ["Nothing tests how far the two crystals would react in time, or whether this interface could be grown. Other faces, endings or oxygen contents can give very different values."], "substrate": {"formula": "InP", "space_group": "F-43m", "lattice_lengths_A": [5.886, 5.886, 5.886], "face": "(110)", "cells_in_the_ending": 1, "outer_planes_before_relaxing": "InP, InP at 2.1 Å", "on_the_relaxed_bare_face": "each element's outermost atom lies at a depth of 0.0 Å for P and 0.7 Å for In", "hse06_gap_eV": 1.38, "r2scan_rvv10_gap_without_spin_orbit_coupling_eV": 1.06, "spin_orbit_coupling_included": true, "bare_ionisation_energy_eV": 5.62, "bare_electron_affinity_eV": 4.23}, "film": {"formula": "CaZrO3", "space_group": "Pnma", "lattice_lengths_A": [5.766, 7.999, 5.572], "face": "(001)", "cells_in_the_ending": 1, "outer_planes_before_relaxing": "O₂, O at 0.5 Å, Ca₂Zr₂ at 1.1 Å, O at 1.7 Å", "on_the_relaxed_bare_face": "each element's outermost atom lies at a depth of 0.0 Å for O, 0.6 Å for Ca and 0.9 Å for Zr", "note": "The lattice lengths are the unstrained crystal's, and the bare levels the strained film's.", "hse06_gap_eV": 5.63, "r2scan_rvv10_gap_without_spin_orbit_coupling_eV": 4.57, "spin_orbit_coupling_included": true, "bare_ionisation_energy_eV": 6.94, "bare_electron_affinity_eV": 1.3}, "fit": "1 cell of CaZrO₃(001) on 2 of InP(110), with [100] along [001], in 49.0 Å² and 114 atoms; the film is strained by +4.1% and +2.1% in the plane and −2.2% along its normal", "values": {"valence_offset_eV": -3.02, "conduction_offset_eV": 1.23, "work_of_separation_J_per_m2": 1.35, "shortest_distance_across_A": 2.14, "interface_dipole_eV": -1.7, "alignment": "straddling (type I), with the lower conduction edge in InP and the higher valence edge in InP"}, "standard_errors": {}, "definitions": {"valence_offset_eV": "The film's valence edge less the substrate's.", "conduction_offset_eV": "The film's conduction edge less the substrate's.", "work_of_separation_J_per_m2": "The energy to part the interface into two relaxed slabs, with the film still strained.", "shortest_distance_across_A": "The shortest distance between an atom of the substrate and one of the film.", "interface_dipole_eV": "How far joining raises the film's levels against the substrate's, from where a common vacuum level puts them."}, "search": ["the learned potential PET-MAD, with D3's dispersion, relaxed 32 placings, and has a work of separation of 1.34 J/m² for this one", "InP ends, before relaxing and in one cell of its face, in InP, InP at 2.1 Å", "CaZrO₃ ends, before relaxing and in one cell of its face, in O₂, O at 0.5 Å, Ca₂Zr₂ at 1.1 Å, O at 1.7 Å"], "other_endings": [], "bonding": "shortest distance across 2.14 Å (O–In, the film's atom first); contacts within 1.17 times their covalent radii and 0.7 Å of both atoms' shortest: O–In 4.1 per nm² at 2.14 Å, Ca–P 4.1 per nm² at 2.92–2.94 Å", "structure": {"cell_A": [[0.0, 5.886, 0.0], [-8.324, 0.0, 0.0], [0.0, 0.0, 56.0]], "symbols": "In P In P In P In P In P In P In P In P In P In P In P In P In P In P In P In P In P In P In P In P In P In P O O O Ca Zr Zr Ca O O O O O O Ca Zr Zr Ca O O O O O O Ca Zr Zr Ca O O O O O O Ca Zr Zr Ca O O O O O O Ca Zr Zr Ca O O O O O O Ca Zr Zr Ca O O O O O O Ca Zr Zr Ca O O O", "substrate_atoms": 44, "positions_from_the_learned_potential_A": [[-4.16, 5.47, 8.24], [-2.08, 4.23, 7.58], [-2.08, 2.93, 9.8], [-4.16, 1.47, 9.9], [-4.16, 5.87, 12.0], [-2.08, 4.38, 11.94], [-2.08, 2.94, 14.04], [-4.16, 1.47, 14.04], [-4.16, 0.0, 16.12], [-2.08, 4.41, 16.12], [-2.08, 2.94, 18.21], [-4.16, 1.47, 18.21], [-4.16, 0.0, 20.29], [-2.08, 4.41, 20.29], [-2.08, 2.94, 22.37], [-4.16, 1.47, 22.37], [-4.18, 5.88, 24.43], [-2.09, 4.42, 24.44], [-2.09, 2.92, 26.52], [-4.18, 1.48, 26.49], [-4.12, 5.73, 28.41], [-2.09, 4.19, 28.69], [-0.0, 5.47, 8.24], [-6.24, 4.23, 7.58], [-6.24, 2.93, 9.8], [-8.32, 1.47, 9.9], [-8.32, 5.87, 12.0], [-6.24, 4.38, 11.94], [-6.24, 2.94, 14.04], [0.0, 1.47, 14.04], [0.0, 0.0, 16.12], [-6.24, 4.41, 16.12], [-6.24, 2.94, 18.21], [0.0, 1.47, 18.21], [0.0, 0.0, 20.29], [-6.24, 4.41, 20.29], [-6.24, 2.94, 22.37], [0.0, 1.47, 22.37], [-8.32, 5.88, 24.43], [-6.25, 4.39, 24.46], [-6.25, 2.97, 26.6], [-0.0, 1.48, 26.49], [-0.06, 5.73, 28.41], [-6.25, 4.34, 28.73], [-4.35, 4.46, 48.41], [-8.13, 4.46, 48.42], [-2.08, 2.76, 47.87], [-6.24, 5.64, 47.72], [-0.01, 2.75, 47.52], [-4.15, 2.75, 47.52], [-2.08, 5.28, 47.81], [-6.24, 2.17, 47.42], [-3.72, 0.72, 46.62], [-0.44, 0.72, 46.62], [-3.9, 3.55, 45.75], [-0.26, 3.55, 45.75], [-6.24, 5.24, 45.47], [-2.08, 2.18, 45.02], [-8.31, 5.53, 44.92], [-4.17, 5.53, 44.93], [-6.24, 2.91, 44.75], [-2.08, 5.71, 44.38], [-4.65, 1.33, 43.82], [-7.83, 1.33, 43.82], [-4.63, 4.31, 43.24], [-7.85, 4.31, 43.24], [-2.08, 2.79, 42.73], [-6.23, 5.82, 42.28], [-8.32, 2.55, 42.18], [-4.16, 2.55, 42.18], [-2.08, 5.17, 42.08], [-6.24, 2.31, 41.63], [-3.69, 0.78, 41.12], [-0.47, 0.79, 41.11], [-3.7, 3.73, 40.51], [-0.47, 3.73, 40.52], [-6.24, 5.26, 40.0], [-2.08, 2.22, 39.55], [-8.32, 5.49, 39.45], [-4.16, 5.49, 39.45], [-6.23, 2.88, 39.36], [-2.08, 5.73, 38.91], [-4.63, 1.37, 38.4], [-7.85, 1.37, 38.39], [-4.63, 4.31, 37.79], [-7.85, 4.31, 37.79], [-2.08, 2.79, 37.28], [-6.23, 5.82, 36.83], [-8.32, 2.55, 36.73], [-4.16, 2.55, 36.73], [-2.08, 5.17, 36.63], [-6.24, 2.31, 36.18], [-3.69, 0.78, 35.67], [-0.47, 0.79, 35.67], [-3.71, 3.76, 35.07], [-0.44, 3.76, 35.07], [-6.24, 5.3, 34.43], [-2.08, 2.22, 34.09], [-0.03, 5.49, 34.0], [-4.13, 5.49, 34.0], [-6.25, 2.82, 33.89], [-2.08, 5.71, 33.52], [-4.32, 1.55, 33.12], [-8.16, 1.55, 33.11], [-4.46, 4.51, 32.18], [-8.03, 4.51, 32.18], [-2.08, 2.81, 31.82], [-6.24, 5.8, 31.22], [-0.0, 2.53, 31.38], [-4.15, 2.53, 31.39], [-2.08, 5.44, 31.27], [-6.24, 2.3, 31.45], [-3.96, 0.87, 30.29], [-0.21, 0.87, 30.29]], "relaxed_positions_A": [[-4.16, 5.47, 8.24], [-2.08, 4.23, 7.58], [-2.08, 2.93, 9.8], [-4.16, 1.47, 9.9], [-4.16, 5.87, 12.0], [-2.08, 4.38, 11.94], [-2.08, 2.94, 14.04], [-4.16, 1.47, 14.04], [-4.16, 0.0, 16.12], [-2.08, 4.41, 16.12], [-2.08, 2.94, 18.21], [-4.16, 1.47, 18.21], [-4.16, 0.0, 20.29], [-2.08, 4.41, 20.29], [-2.08, 2.94, 22.37], [-4.16, 1.47, 22.37], [-4.17, 5.87, 24.43], [-2.08, 4.4, 24.47], [-2.08, 2.94, 26.58], [-4.16, 1.48, 26.49], [-4.14, 5.72, 28.4], [-2.08, 4.21, 28.8], [-0.0, 5.47, 8.24], [-6.24, 4.23, 7.58], [-6.24, 2.93, 9.8], [-8.32, 1.47, 9.9], [-8.32, 5.87, 12.0], [-6.24, 4.38, 11.94], [-6.24, 2.94, 14.04], [0.0, 1.47, 14.04], [0.0, 0.0, 16.12], [-6.24, 4.41, 16.12], [-6.24, 2.94, 18.21], [0.0, 1.47, 18.21], [0.0, 0.0, 20.29], [-6.24, 4.41, 20.29], [-6.24, 2.94, 22.37], [0.0, 1.47, 22.37], [-8.32, 5.87, 24.43], [-6.24, 4.39, 24.47], [-6.25, 2.95, 26.6], [-0.0, 1.48, 26.49], [-0.03, 5.72, 28.4], [-6.25, 4.29, 28.76], [-4.35, 4.43, 48.41], [-8.13, 4.43, 48.41], [-2.08, 2.73, 47.86], [-6.25, 5.61, 47.72], [-0.01, 2.72, 47.51], [-4.15, 2.72, 47.51], [-2.08, 5.25, 47.81], [-6.24, 2.14, 47.42], [-3.72, 0.69, 46.61], [-0.44, 0.69, 46.61], [-3.9, 3.52, 45.74], [-0.26, 3.52, 45.74], [-6.24, 5.21, 45.46], [-2.08, 2.15, 45.01], [-8.32, 5.5, 44.92], [-4.17, 5.5, 44.92], [-6.24, 2.88, 44.75], [-2.08, 5.68, 44.37], [-4.66, 1.3, 43.81], [-7.83, 1.3, 43.81], [-4.63, 4.28, 43.23], [-7.85, 4.28, 43.23], [-2.08, 2.76, 42.72], [-6.23, 5.79, 42.27], [-8.32, 2.52, 42.17], [-4.16, 2.52, 42.17], [-2.09, 5.14, 42.07], [-6.24, 2.28, 41.62], [-3.7, 0.75, 41.11], [-0.48, 0.76, 41.11], [-3.7, 3.7, 40.51], [-0.47, 3.7, 40.51], [-6.24, 5.22, 40.0], [-2.09, 2.19, 39.54], [-8.32, 5.46, 39.45], [-4.16, 5.46, 39.45], [-6.23, 2.84, 39.35], [-2.08, 5.69, 38.9], [-4.63, 1.34, 38.39], [-7.85, 1.34, 38.39], [-4.63, 4.28, 37.78], [-7.85, 4.28, 37.78], [-2.08, 2.76, 37.27], [-6.23, 5.79, 36.82], [-8.32, 2.52, 36.72], [-4.16, 2.52, 36.72], [-2.09, 5.14, 36.63], [-6.24, 2.28, 36.17], [-3.7, 0.75, 35.66], [-0.48, 0.76, 35.66], [-3.72, 3.73, 35.06], [-0.44, 3.73, 35.06], [-6.24, 5.26, 34.4], [-2.08, 2.16, 34.11], [-0.03, 5.47, 33.98], [-4.13, 5.47, 33.98], [-6.24, 2.76, 33.9], [-2.08, 5.68, 33.53], [-4.36, 1.51, 33.09], [-8.13, 1.51, 33.09], [-4.41, 4.53, 32.13], [-8.08, 4.53, 32.13], [-2.08, 2.45, 31.8], [-6.24, 5.87, 31.22], [0.01, 2.57, 31.38], [-4.17, 2.57, 31.38], [-2.08, 5.85, 31.23], [-6.24, 2.37, 31.48], [-4.07, 0.93, 30.23], [-0.09, 0.93, 30.23]], "largest_force_eV_per_A": 0.029}, "notes_on_the_results": {"warnings": ["In the slab of CaZrO₃, the elements' potentials have shifted from the bulk's by amounts that differ by 0.29 eV, and their mean places its edges."]}, "run_times": ["structure search with the learned potential PET-MAD and D3 (114 atoms): 154 s on 16 vCPUs (Intel Xeon).", "r²SCAN+rVV10 potentials and edges of a bulk crystal in our DFT code, 2 runs (2 to 20 atoms): 6 to 13 s each on 16 vCPUs (AMD EPYC, Intel Xeon).", "HSE06 band edges of a bulk crystal in our DFT code (2 atoms): 19 s on 16 vCPUs (Intel Xeon).", "HSE06 band edges of a bulk crystal in our DFT code (20 atoms): 22 s on 60 vCPUs (AMD EPYC).", "r²SCAN+rVV10 relaxation of a slab in our DFT code, 3 runs (44 to 114 atoms): 48 to 224 s each on 16 vCPUs (AMD EPYC).", "r²SCAN+rVV10 single point of a slab in our DFT code, 3 runs (44 to 114 atoms): 24 to 133 s each on 16 vCPUs (AMD EPYC, Intel Xeon)."]}